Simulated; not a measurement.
{"series": "Adsorption of the chlorosilanes on bare α-quartz SiO₂(0001), closed by siloxane bridges", "what_changes": "the number of Cl", "about": "These values are gathered from the members' own records, and the series may have further members that aren't given here. A pair of members is compared in the methods that have both. The methods disagree on it if two put it in opposite orders, each by more than any stated margin, and it's otherwise too close to tell if one is within that margin. Signs are counted likewise. A percentage is null where the mean size is within the margin. Agreement between methods doesn't show that they're right.", "quantities": [{"quantity": "adsorption energy, in eV", "methods_and_checks": ["Plane-wave PAW DFT, with one adsorbate in a periodic slab's cell. A learned potential proposed the poses, r²SCAN+rVV10 relaxed the best, and the other functionals took its lowest structure, which they relaxed again on metals and left as it was elsewhere, so another form may be lower in them. Each value is for the lowest structure found in which the adsorbate stays whole, counted from the clean slab and the free adsorbate, and is negative for binding. A member that reacted in every start, or in effect in its lowest structure, is missing. Reactions weren't searched for and no barrier was calculated, so a member with no remark on a lower product may be only metastable too. Members can also differ in their cell, as each one's coverage shows, and unlike surfaces in their slab's thickness and in how fully they're ended."], "members": [{"member": "SiH4", "note": "0.7 per nm²; no bond to the surface; its class is unchecked against measurements", "r²SCAN+rVV10": -0.17, "rev-vdW-DF2": -0.17, "RPBE-D3": -0.19, "HSE06-D3": -0.24, "ωB97M-V": -0.2}, {"member": "SiHCl3", "note": "0.7 per nm²; no bond to the surface; its class is unchecked against measurements", "r²SCAN+rVV10": -0.32, "rev-vdW-DF2": -0.3, "RPBE-D3": -0.34, "HSE06-D3": -0.44, "ωB97M-V": -0.37}, {"member": "SiCl4", "note": "0.7 per nm²; no bond to the surface; its class is unchecked against measurements", "r²SCAN+rVV10": -0.34, "rev-vdW-DF2": -0.3, "RPBE-D3": -0.36, "HSE06-D3": -0.46, "ωB97M-V": -0.38}], "agreement": {"margin": 0.05, "all methods": {"on_each_member's_sign": {"agree": 3, "disagree": 0}, "on_each_pair's_order": {"agree": 2, "disagree": 0, "too_close_to_tell": 1}}, "rev-vdW-DF2 against r²SCAN+rVV10": {"on_each_member's_sign": {"agree": 3, "disagree": 0}, "on_each_pair's_order": {"agree": 2, "disagree": 0, "too_close_to_tell": 1}, "mean_difference": 0.02, "mean_absolute_difference_as_percent_of_the_mean_size": 7.2, "mean_absolute_difference_in_changes_between_members_as_percent_of_their_mean_size": 23.5}, "RPBE-D3 against r²SCAN+rVV10": {"on_each_member's_sign": {"agree": 3, "disagree": 0}, "on_each_pair's_order": {"agree": 2, "disagree": 0, "too_close_to_tell": 1}, "mean_difference": -0.02, "mean_absolute_difference_as_percent_of_the_mean_size": 7.2, "mean_absolute_difference_in_changes_between_members_as_percent_of_their_mean_size": 0.0}, "HSE06-D3 against r²SCAN+rVV10": {"on_each_member's_sign": {"agree": 3, "disagree": 0}, "on_each_pair's_order": {"agree": 2, "disagree": 0, "too_close_to_tell": 1}, "mean_difference": -0.103, "mean_absolute_difference_as_percent_of_the_mean_size": 37.3, "mean_absolute_difference_in_changes_between_members_as_percent_of_their_mean_size": 29.4}, "ωB97M-V against r²SCAN+rVV10": {"on_each_member's_sign": {"agree": 3, "disagree": 0}, "on_each_pair's_order": {"agree": 2, "disagree": 0, "too_close_to_tell": 1}, "mean_difference": -0.04, "mean_absolute_difference_as_percent_of_the_mean_size": 14.5, "mean_absolute_difference_in_changes_between_members_as_percent_of_their_mean_size": 11.8}}}]}